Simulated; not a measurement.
{"series": "Selective deposition: Ru(EtCp)(dmpd) [(2,4-dimethylpentadienyl)(ethylcyclopentadienyl)ruthenium] on a layer of SiMe₃(NMe₂) [(dimethylamino)trimethylsilane] on each surface", "what_changes": "the surface", "about": "These values are gathered from the members' own records, and the series may have further members that aren't given here. A pair of members is compared in the methods that have both. The methods disagree on it if two put it in opposite orders, each by more than any stated margin, and it's otherwise too close to tell if one is within that margin. Signs are counted likewise. A percentage is null where the mean size is within the margin. Agreement between methods doesn't show that they're right.", "quantities": [{"quantity": "the whole precursor's adsorption energy on the full layer, in eV", "methods_and_checks": ["Plane-wave PAW DFT on slabs in the DFT code. Learned potentials proposed the structures, r²SCAN+rVV10 converged them, and any other method is a single point on those. Energies have no zero-point terms. Each member has the fastest of its searched reactions, by transition-state theory at 250 °C and 10 Pa, so the sort can change along the series. A product can fall back until its by-product leaves, or until a further step uses it up, which is assumed to take a second. An H atom that splits off an arriving molecule on a metal is assumed not to return. The layer is one packing in a small periodic cell, on an ideal slab, and a missing molecule repeats in every cell. A real layer has a range of gaps, and boundaries and dirt, and can spread aside to make room. A co-reactant can also change it, as by hydrolysing a silane's remaining ligands. So these numbers don't say whether a real film grows. No barrier in a layer has been checked against a measurement. Forty cases on layers were searched again, from another seed and with twice the effort. In r²SCAN+rVV10, 76 bound states moved by 0.06 eV on average (5% of the binding), and three were lower by 0.2 to 0.9 eV. 126 reactions' tops moved by 0.15 eV (13% of their mean distance from the gas's level): 12 were lower by 0.2 to 1.3 eV, and 14 higher by 0.2 to 1.0. So the fastest rate at 250 °C moved over a hundredfold on 17 of 75 faces. Both searches share their potentials and their rules for sites, and can miss the same path. These are calculated steps on ideal slabs, and no forecast of whether or where a film grows, even where the methods agree. A rule that we built on such steps called 22 of 50 published cases of selective deposition rightly (44%), where always saying “no selectivity” gets 25."], "members": [{"member": "amorphous SiO₂ with 4.1 OH per nm²", "r²SCAN+rVV10": -0.58, "rev-vdW-DF2": -0.47, "optB88-vdW": -0.79, "HSE06-D3(BJ)": -0.61, "ωB97M-V": -0.74}, {"member": "bare Ru(0001)", "r²SCAN+rVV10": -0.7, "rev-vdW-DF2": -0.61, "optB88-vdW": -0.84}, {"member": "methylated amorphous SiO₂ (a model of SiOCH), with 2.8 Si–CH₃ and 1.4 OH per nm²", "r²SCAN+rVV10": -0.7, "rev-vdW-DF2": -0.62, "optB88-vdW": -0.92, "HSE06-D3(BJ)": -0.77, "ωB97M-V": -0.8}], "agreement": {"margin": 0.1, "all methods": {"on_each_member's_sign": {"agree": 3, "disagree": 0}, "on_each_pair's_order": {"agree": 0, "disagree": 0, "too_close_to_tell": 3}}, "rev-vdW-DF2 against r²SCAN+rVV10": {"on_each_member's_sign": {"agree": 3, "disagree": 0}, "on_each_pair's_order": {"agree": 2, "disagree": 0, "too_close_to_tell": 1}, "mean_difference": 0.0933, "mean_absolute_difference_as_percent_of_the_mean_size": 14.1, "mean_absolute_difference_in_changes_between_members_as_percent_of_their_mean_size": null}, "optB88-vdW against r²SCAN+rVV10": {"on_each_member's_sign": {"agree": 3, "disagree": 0}, "on_each_pair's_order": {"agree": 1, "disagree": 0, "too_close_to_tell": 2}, "mean_difference": -0.19, "mean_absolute_difference_as_percent_of_the_mean_size": 28.8, "mean_absolute_difference_in_changes_between_members_as_percent_of_their_mean_size": null}, "HSE06-D3(BJ) against r²SCAN+rVV10": {"on_each_member's_sign": {"agree": 2, "disagree": 0}, "on_each_pair's_order": {"agree": 1, "disagree": 0}, "mean_difference": -0.05, "mean_absolute_difference_as_percent_of_the_mean_size": 7.8, "mean_absolute_difference_in_changes_between_members_as_percent_of_their_mean_size": 33.3}, "ωB97M-V against r²SCAN+rVV10": {"on_each_member's_sign": {"agree": 2, "disagree": 0}, "on_each_pair's_order": {"agree": 0, "disagree": 0, "too_close_to_tell": 1}, "mean_difference": -0.13, "mean_absolute_difference_as_percent_of_the_mean_size": 20.3, "mean_absolute_difference_in_changes_between_members_as_percent_of_their_mean_size": 50.0}}}, {"quantity": "the energy of the fastest reaction's top on the full layer, from the reactants, in eV", "methods_and_checks": ["Plane-wave PAW DFT on slabs in the DFT code. Learned potentials proposed the structures, r²SCAN+rVV10 converged them, and any other method is a single point on those. Energies have no zero-point terms. Each member has the fastest of its searched reactions, by transition-state theory at 250 °C and 10 Pa, so the sort can change along the series. A product can fall back until its by-product leaves, or until a further step uses it up, which is assumed to take a second. An H atom that splits off an arriving molecule on a metal is assumed not to return. The layer is one packing in a small periodic cell, on an ideal slab, and a missing molecule repeats in every cell. A real layer has a range of gaps, and boundaries and dirt, and can spread aside to make room. A co-reactant can also change it, as by hydrolysing a silane's remaining ligands. So these numbers don't say whether a real film grows. No barrier in a layer has been checked against a measurement. Forty cases on layers were searched again, from another seed and with twice the effort. In r²SCAN+rVV10, 76 bound states moved by 0.06 eV on average (5% of the binding), and three were lower by 0.2 to 0.9 eV. 126 reactions' tops moved by 0.15 eV (13% of their mean distance from the gas's level): 12 were lower by 0.2 to 1.3 eV, and 14 higher by 0.2 to 1.0. So the fastest rate at 250 °C moved over a hundredfold on 17 of 75 faces. Both searches share their potentials and their rules for sites, and can miss the same path. These are calculated steps on ideal slabs, and no forecast of whether or where a film grows, even where the methods agree. A rule that we built on such steps called 22 of 50 published cases of selective deposition rightly (44%), where always saying “no selectivity” gets 25."], "members": [{"member": "amorphous SiO₂ with 4.1 OH per nm²", "note": "O–H* + Ru(EtCp)(dmpd) → O–Ru(EtCp)* + Hdmpd. Its top is a constrained structure, and no saddle.", "r²SCAN+rVV10": 2.18, "rev-vdW-DF2": 2.35, "optB88-vdW": 1.84, "HSE06-D3(BJ)": 2.39, "ωB97M-V": 2.03}, {"member": "methylated amorphous SiO₂ (a model of SiOCH), with 2.8 Si–CH₃ and 1.4 OH per nm²", "note": "O–H* + Ru(EtCp)(dmpd) → O–Ru(EtCp)* + Hdmpd. Its top is a constrained structure, and no saddle.", "r²SCAN+rVV10": 1.08, "rev-vdW-DF2": 1.16, "optB88-vdW": 0.74, "HSE06-D3(BJ)": 1.07, "ωB97M-V": 1.02}], "agreement": {"margin": 0.1, "all methods": {"on_each_member's_sign": {"agree": 2, "disagree": 0}, "on_each_pair's_order": {"agree": 1, "disagree": 0}}, "rev-vdW-DF2 against r²SCAN+rVV10": {"on_each_member's_sign": {"agree": 2, "disagree": 0}, "on_each_pair's_order": {"agree": 1, "disagree": 0}, "mean_difference": 0.125, "mean_absolute_difference_as_percent_of_the_mean_size": 7.7, "mean_absolute_difference_in_changes_between_members_as_percent_of_their_mean_size": 8.2}, "optB88-vdW against r²SCAN+rVV10": {"on_each_member's_sign": {"agree": 2, "disagree": 0}, "on_each_pair's_order": {"agree": 1, "disagree": 0}, "mean_difference": -0.34, "mean_absolute_difference_as_percent_of_the_mean_size": 20.9, "mean_absolute_difference_in_changes_between_members_as_percent_of_their_mean_size": 0.0}, "HSE06-D3(BJ) against r²SCAN+rVV10": {"on_each_member's_sign": {"agree": 2, "disagree": 0}, "on_each_pair's_order": {"agree": 1, "disagree": 0}, "mean_difference": 0.1, "mean_absolute_difference_as_percent_of_the_mean_size": 6.7, "mean_absolute_difference_in_changes_between_members_as_percent_of_their_mean_size": 20.0}, "ωB97M-V against r²SCAN+rVV10": {"on_each_member's_sign": {"agree": 2, "disagree": 0}, "on_each_pair's_order": {"agree": 1, "disagree": 0}, "mean_difference": -0.105, "mean_absolute_difference_as_percent_of_the_mean_size": 6.4, "mean_absolute_difference_in_changes_between_members_as_percent_of_their_mean_size": 8.2}}}, {"quantity": "the whole precursor's adsorption energy on the layer with one molecule missing, in eV", "methods_and_checks": ["Plane-wave PAW DFT on slabs in the DFT code. Learned potentials proposed the structures, r²SCAN+rVV10 converged them, and any other method is a single point on those. Energies have no zero-point terms. Each member has the fastest of its searched reactions, by transition-state theory at 250 °C and 10 Pa, so the sort can change along the series. A product can fall back until its by-product leaves, or until a further step uses it up, which is assumed to take a second. An H atom that splits off an arriving molecule on a metal is assumed not to return. The layer is one packing in a small periodic cell, on an ideal slab, and a missing molecule repeats in every cell. A real layer has a range of gaps, and boundaries and dirt, and can spread aside to make room. A co-reactant can also change it, as by hydrolysing a silane's remaining ligands. So these numbers don't say whether a real film grows. No barrier in a layer has been checked against a measurement. Forty cases on layers were searched again, from another seed and with twice the effort. In r²SCAN+rVV10, 76 bound states moved by 0.06 eV on average (5% of the binding), and three were lower by 0.2 to 0.9 eV. 126 reactions' tops moved by 0.15 eV (13% of their mean distance from the gas's level): 12 were lower by 0.2 to 1.3 eV, and 14 higher by 0.2 to 1.0. So the fastest rate at 250 °C moved over a hundredfold on 17 of 75 faces. Both searches share their potentials and their rules for sites, and can miss the same path. These are calculated steps on ideal slabs, and no forecast of whether or where a film grows, even where the methods agree. A rule that we built on such steps called 22 of 50 published cases of selective deposition rightly (44%), where always saying “no selectivity” gets 25."], "members": [{"member": "amorphous SiO₂ with 4.1 OH per nm²", "r²SCAN+rVV10": -0.78, "rev-vdW-DF2": -0.71, "optB88-vdW": -1.05, "HSE06-D3(BJ)": -0.86, "ωB97M-V": -0.91}, {"member": "bare Ru(0001)", "r²SCAN+rVV10": -1.43, "rev-vdW-DF2": -1.1, "optB88-vdW": -1.32}], "agreement": {"margin": 0.1, "all methods": {"on_each_member's_sign": {"agree": 2, "disagree": 0}, "on_each_pair's_order": {"agree": 1, "disagree": 0}}, "rev-vdW-DF2 against r²SCAN+rVV10": {"on_each_member's_sign": {"agree": 2, "disagree": 0}, "on_each_pair's_order": {"agree": 1, "disagree": 0}, "mean_difference": 0.2, "mean_absolute_difference_as_percent_of_the_mean_size": 18.1, "mean_absolute_difference_in_changes_between_members_as_percent_of_their_mean_size": 40.0}, "optB88-vdW against r²SCAN+rVV10": {"on_each_member's_sign": {"agree": 2, "disagree": 0}, "on_each_pair's_order": {"agree": 1, "disagree": 0}, "mean_difference": -0.08, "mean_absolute_difference_as_percent_of_the_mean_size": 17.2, "mean_absolute_difference_in_changes_between_members_as_percent_of_their_mean_size": 58.5}}}, {"quantity": "the energy of the fastest reaction's top on the layer with one molecule missing, from the reactants, in eV", "methods_and_checks": ["Plane-wave PAW DFT on slabs in the DFT code. Learned potentials proposed the structures, r²SCAN+rVV10 converged them, and any other method is a single point on those. Energies have no zero-point terms. Each member has the fastest of its searched reactions, by transition-state theory at 250 °C and 10 Pa, so the sort can change along the series. A product can fall back until its by-product leaves, or until a further step uses it up, which is assumed to take a second. An H atom that splits off an arriving molecule on a metal is assumed not to return. The layer is one packing in a small periodic cell, on an ideal slab, and a missing molecule repeats in every cell. A real layer has a range of gaps, and boundaries and dirt, and can spread aside to make room. A co-reactant can also change it, as by hydrolysing a silane's remaining ligands. So these numbers don't say whether a real film grows. No barrier in a layer has been checked against a measurement. Forty cases on layers were searched again, from another seed and with twice the effort. In r²SCAN+rVV10, 76 bound states moved by 0.06 eV on average (5% of the binding), and three were lower by 0.2 to 0.9 eV. 126 reactions' tops moved by 0.15 eV (13% of their mean distance from the gas's level): 12 were lower by 0.2 to 1.3 eV, and 14 higher by 0.2 to 1.0. So the fastest rate at 250 °C moved over a hundredfold on 17 of 75 faces. Both searches share their potentials and their rules for sites, and can miss the same path. These are calculated steps on ideal slabs, and no forecast of whether or where a film grows, even where the methods agree. A rule that we built on such steps called 22 of 50 published cases of selective deposition rightly (44%), where always saying “no selectivity” gets 25."], "members": [{"member": "amorphous SiO₂ with 4.1 OH per nm²", "note": "O–H* + Ru(EtCp)(dmpd) → O–Ru(EtCp)* + Hdmpd. Its top is a constrained structure, and no saddle.", "r²SCAN+rVV10": 0.99, "rev-vdW-DF2": 1.21, "optB88-vdW": 0.79, "HSE06-D3(BJ)": 1.15, "ωB97M-V": 0.88}, {"member": "bare Ru(0001)", "note": "Ru(EtCp)(dmpd) → C₁₄H₁₉Ru* + H*, by C–H scission.", "r²SCAN+rVV10": -1.39, "rev-vdW-DF2": -1.04, "optB88-vdW": -1.14}], "agreement": {"margin": 0.1, "all methods": {"on_each_member's_sign": {"agree": 2, "disagree": 0}, "on_each_pair's_order": {"agree": 1, "disagree": 0}}, "rev-vdW-DF2 against r²SCAN+rVV10": {"on_each_member's_sign": {"agree": 2, "disagree": 0}, "on_each_pair's_order": {"agree": 1, "disagree": 0}, "mean_difference": 0.285, "mean_absolute_difference_as_percent_of_the_mean_size": 23.9, "mean_absolute_difference_in_changes_between_members_as_percent_of_their_mean_size": 5.5}, "optB88-vdW against r²SCAN+rVV10": {"on_each_member's_sign": {"agree": 2, "disagree": 0}, "on_each_pair's_order": {"agree": 1, "disagree": 0}, "mean_difference": 0.025, "mean_absolute_difference_as_percent_of_the_mean_size": 18.9, "mean_absolute_difference_in_changes_between_members_as_percent_of_their_mean_size": 18.9}}}]}